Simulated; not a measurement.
{"title": "Ordered monolayers of R–PO(OH)₂ (R = octadecyl) on bare AlN(10-10)", "method": "Plane-wave PAW DFT in VASP 6.6.1, at 0 K with no vibrations. rev-vdW-DF2 relaxed the structures, and r²SCAN+rVV10, optB88-vdW and BEEF-vdW are single points on those. The three vdW-DFs use VASP's recommended PAW datasets at 500 eV, and r²SCAN+rVV10 harder ones at 600 eV. The single points have real-space projectors, a dipole correction and on a metal a finer mesh of k-points than the relaxations. Smearing is Gaussian, of 0.15 eV on a metal and otherwise 0.03, and energies are extrapolated to none. At each density, rigid molecules with extended chains were packed from random starts, the learned potential PET-MAD-S with D3 relaxed and varied the best of those, and DFT relaxed the lowest few. The free molecule is the lowest of up to four conformers, with its chain extended. A second search on the potential began from the lowest arrangements of the heads and their protons that it had found with ethyl tails.", "known_errors": "This kind of calculation missed our marks against measured monolayers, each of which was compared at its measured density, or else at the one with the lowest energy per molecule. For 33 layers the change of work function was off by 0.5 to 0.6 eV (69 to 87%, by the functional), mostly too negative, which is about as poor as guessing one value. Only 8 of those were measured from a clean face, and there rev-vdW-DF2 was off by 0.4 eV (56%). The tilts of 22 were off by 23° (109%), mostly too large. The thicknesses of 13 were off by 18%, and the densities of 18 by 19%, both mostly too small. The energies are unchecked. A second, harder search of 55 random layers found a packing over 0.1 eV lower for 3 of them, by up to 0.3 eV (16%). It moved their changes of work function, which depend strongly on the packing, by about 0.14 eV (12%) on average, and by up to 1.6 eV. Finer k-points moved 16 layers' energies by at most 0.02 eV (0.3% on average). The layer is a perfect crystal with at most three molecules in its cell, on a flat face. So small a cell can space the heads unevenly, which overstates a layer's crowding. A real layer has disordered chains, domains and pinholes, and may rebuild the face, as thiolates do on Cu, Ag and Au by binding adatoms. The search started from the stated form of the head, with acidic protons free to move, so another form may be lower. No barrier to forming the layer, or to its falling apart, was calculated. The energies leave out the entropy that a gas loses on binding, and any solvent, so they don't by themselves say which density forms. ", "face": {"name": "bare AlN(10-10)", "made": "The slab was cut from the bulk crystal, with 4 bilayers and a bare, relaxed back. The lowest 2 are held. It keeps the lattice constants of r²SCAN+rVV10, and was relaxed again in each layer's own cell."}, "molecule": {"formula": "C₁₈H₃₉O₃P", "smiles": "OP(=O)(O)CCCCCCCCCCCCCCCCCC", "R": "octadecyl"}, "equation": "R–PO(OH)₂ → RPO₃H* + H*", "notation": "* marks what is on the face, and a negative energy is downhill from the clean face and the gas. The H* is on one of the face's anions. A tilt is from the face's normal, and the thickness runs from the clean face's highest atom to each molecule's highest, both other than H, and is averaged over the cell's molecules. The change of work function is that of the vacuum level over the face, against that under the slab. It leaves out band bending.", "layers": [{"molecules_per_nm²": 4.32, "area_per_molecule_Å²": 23.2, "molecules_in_the_cell": 2, "k_points": "2×4", "energy_of_the_equation_per_molecule_eV": {"rev-vdW-DF2": -7.07, "r²SCAN+rVV10": -7.51, "optB88-vdW": -7.92, "BEEF-vdW": -6.37}, "energy_per_area_in_rev-vdW-DF2_eV_per_nm²": -30.5, "change_of_work_function_eV": {"rev-vdW-DF2": -1.2, "r²SCAN+rVV10": -1.14, "optB88-vdW": -1.19, "BEEF-vdW": -1.05}, "tilt_of_each_tail_degrees": [42, 43], "thickness_Å": 20.2, "gauche_bonds_within_the_cell's_tails": 0, "each_molecule's_bonds_to_the_face_Å": ["O–Al 1.80, O–Al 1.83, O–Al 1.86", "O–Al 1.79, O–Al 1.84, O–Al 1.86"], "packings_relaxed_with_the_potential": 480, "DFT's_other_packings_above_it_eV_per_molecule": [0.11, 0.43], "doubts": ["Some of these results are doubtful; see the notes after them."], "notes_on_the_results": {"doubts": ["Protons moved as it relaxed. In each cell the molecules have given 4 to the face, where by the equation they give 2. The values are of the relaxed structure.", "The molecules have pulled 1 Al a cell out of the face, so they may go on to etch it."]}}, {"molecules_per_nm²": 3.24, "area_per_molecule_Å²": 30.9, "molecules_in_the_cell": 1, "k_points": "3×4", "energy_of_the_equation_per_molecule_eV": {"rev-vdW-DF2": -7.87, "r²SCAN+rVV10": -8.26, "optB88-vdW": -8.65, "BEEF-vdW": -7.36}, "energy_per_area_in_rev-vdW-DF2_eV_per_nm²": -25.5, "change_of_work_function_eV": {"rev-vdW-DF2": 0.69, "r²SCAN+rVV10": 0.81, "optB88-vdW": 0.71, "BEEF-vdW": 0.88}, "tilt_of_each_tail_degrees": [54], "thickness_Å": 16.7, "gauche_bonds_within_the_cell's_tails": 0, "each_molecule's_bonds_to_the_face_Å": ["O–Al 1.76, O–Al 1.76"], "packings_relaxed_with_the_potential": 239, "DFT's_other_packings_above_it_eV_per_molecule": [0.04, 0.04], "notes_on_the_results": {"doubts": ["Protons moved as it relaxed. In each cell the molecules have given 2 to the face, where by the equation they give 1. The values are of the relaxed structure."]}}, {"molecules_per_nm²": 2.59, "area_per_molecule_Å²": 38.6, "molecules_in_the_cell": 2, "k_points": "2×3", "energy_of_the_equation_per_molecule_eV": {"rev-vdW-DF2": -7.8, "r²SCAN+rVV10": -8.18, "optB88-vdW": -8.58, "BEEF-vdW": -7.39}, "energy_per_area_in_rev-vdW-DF2_eV_per_nm²": -20.2, "change_of_work_function_eV": {"rev-vdW-DF2": 1.05, "r²SCAN+rVV10": 1.17, "optB88-vdW": 1.08, "BEEF-vdW": 1.22}, "tilt_of_each_tail_degrees": [63, 62], "thickness_Å": 13.5, "gauche_bonds_within_the_cell's_tails": 0, "each_molecule's_bonds_to_the_face_Å": ["O–Al 1.75, O–Al 1.77", "O–Al 1.75, O–Al 1.76"], "packings_relaxed_with_the_potential": 480, "DFT's_other_packings_above_it_eV_per_molecule": [0.04, 0.08], "notes_on_the_results": {"doubts": ["Protons moved as it relaxed. In each cell the molecules have given 4 to the face, where by the equation they give 2. The values are of the relaxed structure."]}}], "between_the_densities": {"molecules_per_nm²_with_the_lowest_energy_per_molecule": {"rev-vdW-DF2": 3.24, "r²SCAN+rVV10": 3.24, "optB88-vdW": 3.24, "BEEF-vdW": 2.59}, "one_density_is_within_0.05_eV_of_the_lowest_in_every_method": true, "energy_of_each_added_molecule_eV": {"from 2.59 to 3.24 per nm²": {"rev-vdW-DF2": -8.2, "r²SCAN+rVV10": -8.6, "optB88-vdW": -8.9, "BEEF-vdW": -7.2}, "from 3.24 to 4.32 per nm²": {"rev-vdW-DF2": -4.6, "r²SCAN+rVV10": -5.3, "optB88-vdW": -5.7, "BEEF-vdW": -3.4}}, "note": "An added molecule's energy is a small difference between two layers, which magnifies their errors several times."}, "structure_of_one_layer": {"molecules_per_nm²": 4.32, "cell_Å": [[8.213, 4.386, 0.0], [-2.343, 4.386, 0.0], [0.0, 0.0, 54.0]], "atoms_Å": ["Al 4.04 2.31 1.20 held", "N 3.22 3.86 1.00 held", "Al 4.31 5.10 1.76 held", "N 3.42 6.78 1.84 held", "Al 5.47 2.94 3.68 held", "N 4.58 4.61 3.64 held", "Al 5.67 5.85 4.51 held", "N 4.78 7.53 4.53 held", "Al 6.84 3.66 6.35", "N 5.95 5.34 6.33", "Al -1.17 2.21 7.22", "N -2.07 3.88 7.25", "Al -2.36 4.43 9.02", "N -0.91 1.69 9.04", "Al 0.21 2.97 9.88", "N -0.72 4.61 9.90", "Al 6.78 3.77 1.20 held", "N 5.96 5.32 1.00 held", "Al -1.16 2.18 1.76 held", "N -2.06 3.85 1.84 held", "Al -0.01 0.02 3.68 held", "N -0.90 1.68 3.64 held", "Al 0.20 2.93 4.51 held", "N -0.70 4.60 4.53 held", "Al 1.37 0.76 6.35", "N 0.47 2.43 6.32", "Al 1.57 3.67 7.28", "N 0.67 5.35 7.26", "Al 0.35 5.95 9.06", "N 1.80 3.16 9.02", "Al 1.93 6.13 11.94", "N 2.00 6.05 10.02", "Al 1.31 0.85 1.20 held", "N 0.48 2.39 1.00 held", "Al 1.58 3.64 1.76 held", "N 0.68 5.31 1.84 held", "Al 2.73 1.48 3.68 held", "N 1.84 3.15 3.64 held", "Al 2.93 4.39 4.51 held", "N 2.04 6.07 4.53 held", "Al 4.09 2.20 6.35", "N 3.21 3.88 6.33", "Al 4.30 5.11 7.21", "N 3.41 6.79 7.27", "Al 3.11 7.25 9.08", "N 4.67 4.59 9.02", "Al 5.71 5.88 9.95", "N 4.79 7.52 9.91", "O 0.27 2.51 11.62", "P 1.38 2.90 12.63", "O 2.53 1.90 12.48", "O 1.77 4.36 12.48", "C 0.74 2.60 14.29", "C -0.35 3.53 14.80", "C -0.80 3.11 16.20", "C -1.92 3.95 16.79", "C -2.46 3.37 18.09", "C -3.55 4.22 18.74", "C -4.15 3.58 19.99", "C -5.24 4.43 20.62", "C -5.86 3.80 21.87", "C -6.95 4.66 22.49", "C -7.57 4.04 23.75", "C -8.66 4.91 24.37", "C -9.28 4.31 25.63", "C -10.37 5.18 26.24", "C -10.98 4.58 27.51", "C -12.07 5.44 28.14", "C -12.69 4.81 29.39", "C -13.78 5.66 30.03", "H 2.24 5.05 9.83", "H 0.39 1.55 14.29", "H 1.62 2.64 14.96", "H 0.02 4.57 14.80", "H -1.21 3.51 14.10", "H -1.12 2.05 16.17", "H 0.07 3.14 16.88", "H -1.57 4.99 16.95", "H -2.75 4.03 16.06", "H -2.85 2.35 17.90", "H -1.62 3.24 18.81", "H -3.15 5.22 18.98", "H -4.36 4.39 18.00", "H -3.35 3.40 20.73", "H -4.55 2.58 19.74", "H -6.04 4.61 19.88", "H -4.84 5.43 20.88", "H -5.06 3.62 22.62", "H -6.27 2.80 21.62", "H -6.54 5.66 22.74", "H -7.75 4.84 21.74", "H -7.98 3.05 23.50", "H -6.78 3.87 24.50", "H -9.46 5.09 23.62", "H -8.25 5.91 24.60", "H -8.48 4.14 26.38", "H -9.69 3.31 25.40", "H -9.96 6.18 26.47", "H -11.17 5.35 25.49", "H -11.40 3.58 27.27", "H -10.18 4.40 28.25", "H -12.87 5.63 27.39", "H -11.66 6.43 28.39", "H -13.10 3.82 29.12", "H -11.89 4.61 30.13", "H -13.37 6.63 30.37", "H -14.58 5.89 29.31", "H -14.23 5.16 30.89", "O 6.76 -0.81 12.15", "P 7.16 0.58 12.59", "O 8.31 1.07 11.66", "O 6.03 1.63 12.55", "C 7.82 0.52 14.26", "C 6.86 -0.01 15.34", "C 5.77 0.97 15.80", "C 5.08 0.50 17.08", "C 3.99 1.43 17.61", "C 3.36 0.93 18.92", "C 2.28 1.85 19.49", "C 1.65 1.31 20.78", "C 0.57 2.21 21.38", "C -0.06 1.63 22.64", "C -1.16 2.50 23.25", "C -1.78 1.90 24.51", "C -2.88 2.77 25.13", "C -3.50 2.16 26.39", "C -4.59 3.02 27.01", "C -5.19 2.43 28.29", "C -6.30 3.28 28.90", "C -6.88 2.69 30.18", "H 4.62 7.81 10.88", "H 8.71 -0.14 14.19", "H 8.18 1.53 14.51", "H 6.39 -0.95 14.99", "H 7.46 -0.28 16.22", "H 6.23 1.97 15.98", "H 5.02 1.12 15.00", "H 4.65 -0.51 16.91", "H 5.85 0.36 17.87", "H 4.41 2.44 17.77", "H 3.20 1.55 16.84", "H 2.94 -0.08 18.76", "H 4.16 0.81 19.68", "H 1.48 1.99 18.73", "H 2.70 2.85 19.67", "H 2.45 1.16 21.53", "H 1.23 0.30 20.59", "H -0.23 2.37 20.62", "H 0.99 3.21 21.59", "H -0.48 0.63 22.42", "H 0.73 1.46 23.40", "H -0.74 3.50 23.49", "H -1.95 2.68 22.50", "H -0.99 1.73 25.27", "H -2.19 0.90 24.28", "H -3.68 2.94 24.38", "H -2.47 3.77 25.37", "H -3.91 1.16 26.15", "H -2.70 1.99 27.14", "H -4.19 4.03 27.24", "H -5.40 3.18 26.27", "H -4.39 2.28 29.04", "H -5.59 1.42 28.07", "H -5.91 4.29 29.11", "H -7.10 3.42 28.15", "H -7.30 1.68 30.00", "H -6.10 2.59 30.96", "H -7.69 3.31 30.59", "H -0.86 4.89 10.88", "H 3.75 4.39 9.46"]}, "run_times": ["rev-vdW-DF2 relaxation of a molecule in VASP, with the learned potential PET-MAD-S choosing the steps, 3 runs (61 atoms): 573 to 789 s each on 32 vCPUs (AMD EPYC).", "single points of a molecule in VASP, in rev-vdW-DF2, optB88-vdW, BEEF-vdW (61 atoms): 480 s on 32 vCPUs (AMD EPYC).", "single points of a molecule in VASP, in r²SCAN+rVV10 (61 atoms): 666 s on 32 vCPUs (Intel Xeon).", "search over packings with the learned potential PET-MAD-S and D3, 21 runs (74 to 202 atoms): 721 to 3,355 s each on 32 vCPUs (AMD EPYC, Intel Xeon).", "rev-vdW-DF2 relaxation in VASP, with the learned potential PET-MAD-S choosing the steps, 12 runs (80 to 202 atoms): 355 to 2,094 s each on 32 vCPUs (AMD EPYC, Intel Xeon).", "rev-vdW-DF2 relaxation in VASP, with the learned potential PET-MAD-S choosing the steps, 5 runs (32 to 48 atoms): 248 to 3,063 s each on 16 vCPUs (AMD EPYC).", "single points in VASP, in rev-vdW-DF2, optB88-vdW, BEEF-vdW, 4 runs (80 to 202 atoms): 460 to 1,410 s each on 32 vCPUs (AMD EPYC, Intel Xeon).", "single points in VASP, in r²SCAN+rVV10, 6 runs (32 to 202 atoms): 480 to 3,248 s each on 32 vCPUs (AMD EPYC, Intel Xeon).", "single points in VASP, in rev-vdW-DF2, with spin, 3 runs (93 to 202 atoms): 360 to 1,228 s each on 32 vCPUs (AMD EPYC, Intel Xeon).", "single points in VASP, in rev-vdW-DF2, optB88-vdW, BEEF-vdW, 2 runs (32 to 48 atoms): 524 to 751 s each on 16 vCPUs (AMD EPYC, Intel Xeon).", "search over packings with the learned potential PET-MAD-S and D3, 10 runs (45 to 93 atoms): 270 to 766 s each on 16 vCPUs (AMD EPYC, Intel Xeon)."]}